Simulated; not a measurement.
{"formula": "Fr2TiTe3O12", "space_group": "R-3m", "property": "band gap", "method": {"name": "HSE06, without phonons or spin–orbit coupling, but for the values that name the coupling", "program": "dft", "known_error": "In our tests on 25 oxides of early transition metals to which it gave 2 to 4 eV, HSE06 missed the measured gap, mostly an edge of absorption, by 0.4 eV on average, and was usually too wide."}, "notes": ["HSE06's band edges were sought on its k-mesh, at points where the ground state's bands lie at or near their edges, and where its own levels pointed to a narrower gap. So a place that symmetry doesn't fix is usually taken from those bands, and is only rough.", "The change that spin–orbit coupling makes to the gap is from HSE06 made self-consistent with it.", "Coordinates of k are in the reciprocal axes of the conventional cell.", "The remaining notes are on the crystal's structure and ground state.", "Nearly all the compounds of Fr from which the hull is built are copies of like elements' compounds, so a missing competing phase is likelier than usual."], "structure": {"cell": {"a": 7.235, "c": 17.636}, "sites": [["Fr", "6c", 0, 0, 0.3709], ["Ti", "3a", 0, 0, 0], ["Te", "9d", 0.5, 0, 0.5], ["O", "18h", 0.1269, 0.8731, 0.9358], ["O", "18h", 0.1298, 0.8702, 0.1917]], "relaxed_in": "r²SCAN", "starting_structure": "a guess, made by putting other elements into another crystal's structure, with its cell estimated from like compounds, by learned potentials and a fit to DFT's volumes"}, "values": {"band_gap_eV": 3.27, "gap_type": "indirect", "valence_top_at": "near k = (0.25, 0.04, 1.35)", "conduction_bottom_at": "Γ", "least_direct_gap_eV": 3.61, "least_direct_gap_at": "Γ", "band_gap_with_spin_orbit_eV": 3.27, "least_direct_gap_with_spin_orbit_eV": 3.59}, "ground_state": {"method": "r²SCAN", "program": "dft", "energy_above_hull_meV_per_atom": 0, "band_gap_eV": 2.27, "band_gap_with_spin_orbit_eV": 2.27, "magnetic_order": "none"}, "run_times": {"this_property": ["HSE06 single point with band energies (18 atoms, 50 k-points, bands at 3 k-points): 27 s on 32 vCPUs (Intel Xeon).", "HSE06 single point with band energies (18 atoms, 16 k-points, bands at 1 k-point): 20 s on 16 vCPUs (Intel Xeon).", "HSE06+SOC single point with band energies (18 atoms, 16 k-points, bands at 1 k-point): 4.2 min on 32 vCPUs (Intel Xeon).", "Together these used 2.5 vCPU-hours."]}}